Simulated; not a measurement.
{"solid": "CuP10", "about": "A crystal that was tested as a rival to conductors in their atomic layer deposition. It may be unstable, or no solid at these temperatures. It was relaxed from a database's structure, with no shaking. No other forms were searched, so this needn't be the lowest or the usual one.", "method": "Plane-wave PAW DFT, with no Hubbard U or spin–orbit coupling. rev-vdW-DF2 made the structures, and the other functionals are single points on those. Each energy had a search for lower electronic states, and is extrapolated to no smearing. optB88-vdW is close kin to rev-vdW-DF2, so their agreement shows little, and RPBE has no dispersion, which leaves layered and molecular crystals strained or unbound. Every functional's thermal terms come from rev-vdW-DF2's harmonic phonons (by phonopy), at a fixed volume, with no electronic, magnetic or configurational entropy. Melting, sublimation and other changes of phase are ignored.", "lab_check": "This sort of solid hasn't been checked against measurements here.", "formation_in_eV_an_atom": {"from": "solid Cu and black phosphorus", "static_energy": {"rev-vdW-DF2": -0.053, "r²SCAN+rVV10": -0.071, "optB88-vdW": -0.057, "RPBE": -0.095}, "agreement_on_that": "The methods agree on the sign, and range over 0.04 eV an atom, or 61% of their mean.", "enthalpy_at_298_K": {"rev-vdW-DF2": -0.052, "r²SCAN+rVV10": -0.071, "optB88-vdW": -0.056, "RPBE": -0.094}, "free_energy_at_200_°C": {"rev-vdW-DF2": -0.049, "r²SCAN+rVV10": -0.067, "optB88-vdW": -0.053, "RPBE": -0.09}, "free_energy_at_300_°C": {"rev-vdW-DF2": -0.048, "r²SCAN+rVV10": -0.066, "optB88-vdW": -0.052, "RPBE": -0.089}, "free_energy_at_400_°C": {"rev-vdW-DF2": -0.047, "r²SCAN+rVV10": -0.065, "optB88-vdW": -0.051, "RPBE": -0.089}}, "in_rev-vdW-DF2": {"space_group": "P-1 (2)", "volume_in_Å³_an_atom": 20.27, "shortest_distances_in_Å": {"Cu–P": 2.252, "P–P": 2.175}, "structure": {"cell": {"a_Å": 7.157, "b_Å": 11.457, "c_Å": 11.767, "alpha": 68.842, "beta": 83.476, "gamma": 84.027}, "fractional_positions": "Cu 0.2250 0.8242 0.2538; Cu 0.7750 0.1758 0.7462; Cu 0.2290 0.1186 0.9663; Cu 0.7710 0.8814 0.0337; P 0.7504 0.0948 0.9551; P 0.5218 0.0965 0.2349; P 0.5210 0.5731 0.2088; P 0.5194 0.3646 0.9889; P 0.1741 0.1237 0.5042; P 0.4866 0.1443 0.5094; P 0.0534 0.5470 0.1907; P 0.5002 0.3708 0.2498; P 0.2487 0.2059 0.7559; P 0.5113 0.3492 0.4442; P 0.4998 0.6292 0.7502; P 0.5080 0.1123 0.7060; P 0.1686 0.6272 0.9978; P 0.0531 0.3180 0.4194; P 0.4878 0.1604 0.0335; P 0.5122 0.8396 0.9665; P 0.2379 0.6112 0.2958; P 0.9378 0.1716 0.0397; P 0.4790 0.4269 0.7912; P 0.2243 0.4373 0.4802; P 0.0683 0.0992 0.6980; P 0.4920 0.8877 0.2940; P 0.8259 0.8763 0.4958; P 0.5134 0.8557 0.4906; P 0.9317 0.9008 0.3020; P 0.1640 0.8931 0.7603; P 0.9466 0.4530 0.8093; P 0.1859 0.3526 0.2312; P 0.9469 0.6820 0.5806; P 0.4782 0.9035 0.7651; P 0.8314 0.3728 0.0022; P 0.4806 0.6354 0.0111; P 0.7513 0.7941 0.2441; P 0.2496 0.9052 0.0449; P 0.0622 0.8284 0.9603; P 0.8141 0.6474 0.7688; P 0.7757 0.5627 0.5198; P 0.4887 0.6508 0.5558; P 0.8360 0.1069 0.2397; P 0.7621 0.3888 0.7042"}, "phonons": {"atoms_in_the_supercell": 88, "highest_in_cm⁻¹_with_no_LO–TO_splitting": 466, "zero_point_energy_in_eV_an_atom": 0.052, "entropy_at_298_K_in_J/K_a_mole_of_formula_units": 260.0}}, "Kohn–Sham_gap_in_eV_on_the_k-mesh,_which_can_miss_the_band_edges_or_a_crossing": {"rev-vdW-DF2": 0.95, "r²SCAN+rVV10": 1.12, "optB88-vdW": 0.99, "RPBE": 0.99}, "run_times": ["rev-vdW-DF2 relaxation of a crystal (44 atoms): 73 s on 16 vCPUs (AMD EPYC).", "rev-vdW-DF2 single point, with a search for lower electronic states (44 atoms): 75 s on 16 vCPUs (AMD EPYC).", "r²SCAN+rVV10 single point, with a search for lower electronic states (44 atoms): 98 s on 16 vCPUs (AMD EPYC).", "optB88-vdW single point, with a search for lower electronic states (44 atoms): 75 s on 16 vCPUs (AMD EPYC).", "RPBE single point, with a search for lower electronic states (44 atoms): 59 s on 16 vCPUs (AMD EPYC).", "rev-vdW-DF2 forces for phonopy's finite displacements, in the DFT code (88 atoms): 1,140 s on 16 vCPUs (AMD EPYC)."]}